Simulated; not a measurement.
{"formula": "Fr4USe5", "space_group": "I4", "property": "Bader charges", "method": {"name": "r²SCAN+rVV10, with Bader's analysis of the density", "program": "our DFT code", "known_error": "In our tests on over 100 crystals, our DFT code's and VASP's mean charges of an element differed by 0.01 e in the median, and by about 0.3 e at most, in perchlorates, where our DFT code's match a calculation with all the electrons."}, "notes": ["A Bader charge is not an oxidation state: in a salt it's usually smaller, and in an alloy it also counts how the atoms share the space.", "Our own script averages the atoms' charges, and gives any maximum of the density on a bond between two like atoms of a non-metal or metalloid to those atoms.", "The values leave out spin–orbit coupling.", "The remaining notes are on the crystal's structure and ground state.", "Nearly all the compounds of Fr from which the hull is built are copies of like elements' compounds, so a missing competing phase is likelier than usual.", "With spin–orbit coupling a gap in r²SCAN+rVV10 is usually too narrow, so it needn't be nearer the real one than the gap without."], "caution": "The crystal's structure or ground state is in some doubt; see the notes after the results.", "structure": {"cell": {"a": 10.83, "c": 7.027}, "sites": [["Fr", "8c", 0.075, 0.3142, 0], ["U", "2a", 0, 0, 0.4676], ["Se", "2a", 0, 0, 0.0941], ["Se", "8c", 0.0908, 0.2259, 0.5034]], "relaxed_in": "r²SCAN+rVV10", "starting_structure": "a guess, made by putting other elements into another crystal's structure, with its cell estimated from like compounds, by learned potentials and a fit to DFT's volumes"}, "values": {"mean_charges_e": {"Fr": 0.79, "U": 1.98, "Se": -1.03}, "mean_basin_volumes_Å3": {"Fr": 44.7, "U": 21.5, "Se": 42.3}}, "ground_state": {"method": "r²SCAN+rVV10", "program": "our DFT code", "energy_above_hull_meV_per_atom": 34, "magnetic_order": "none"}, "notes_on_the_results": {"notes": ["The remaining notes are on the crystal's structure and ground state.", "At its size, the gap in r²SCAN+rVV10 is typically 20 to 40% too narrow, by our tests, and can be under half the real one."]}, "run_times": {"this_property": ["Our DFT code, r²SCAN+rVV10 single point with Bader charges (10 atoms, 96 k-points): 2.8 min on 4 vCPUs (Intel Xeon)."]}}